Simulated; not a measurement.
{"formula": "ScZr3Mo8", "space_group": "R3m", "property": "orbital make-up of the electronic states", "method": {"name": "r²SCAN, with Löwdin's projections of the states", "program": "our DFT code", "known_error": "In our tests on 61 crystals, our DFT code and VASP agreed within 0.05 eV on a centre and 1 point on a share nine times in ten, but another choice of orbitals often changes a share by 10 to 60% of itself, and typically moves a centre by 0.1 eV, or by 0.3 for an early metal's d and 0.7 for a metal's p."}, "notes": ["Our DFT code projects the states on free atoms' orbitals, made orthogonal by Löwdin's method, and our own script averages over energy, so counts and shares are approximate.", "A shell's centre is the mean energy of the middle 80% of its filled states, over all its element's atoms, and its marks are the means around their 10% and 90% points. Its count includes its share of the bonds, so a formally empty shell has one too.", "Energies are from the Fermi level, and states are counted down to −17 eV. A shell may have gaps between its marks, so its centre is a mean and needn't be a level. Weight in a distant band can pull a mark far out, and the centre too.", "Densities of states are of both spins, and are converged to about 5%, except beside narrow peaks and in dips. Those at the Fermi level are averaged over about 0.1 eV, so beside a steep edge they take in its tail.", "The rest of the states lies in shells that aren't named, such as most elements' outer s, or in no orbital, as between the atoms. Most metals' empty p shells aren't projected on, so their neighbours' counts and shares take in part of that weight.", "The d shell of Sc is wide enough to take in part of the neighbours' states, so its weight in the filled states and at the Fermi level can be too high."], "structure": {"cell": {"a": 5.363, "c": 26.271}, "sites": [["Sc", "3a", 0, 0, 0], ["Zr", "3a", 0, 0, 0.125], ["Zr", "3a", 0, 0, 0.5002], ["Zr", "3a", 0, 0, 0.6252], ["Mo", "3a", 0, 0, 0.3126], ["Mo", "3a", 0, 0, 0.8126], ["Mo", "9b", 0.1667, 0.8333, 0.3958], ["Mo", "9b", 0.1665, 0.8335, 0.896]], "relaxed_in": "r²SCAN", "starting_structure": "a guess, made by putting other elements into another crystal's structure, and relaxing or resizing it with learned potentials"}, "values": {"filled_shells": {"Sc 3d": {"electrons_per_atom": 1.7, "centre_eV": -1.3, "lower_mark_eV": -3.3, "upper_mark_eV": -0.3}, "Zr 4d": {"electrons_per_atom": 2.9, "centre_eV": -1.58, "lower_mark_eV": -3.5, "upper_mark_eV": -0.4}, "Mo 4d": {"electrons_per_atom": 5.3, "centre_eV": -2.15, "lower_mark_eV": -3.8, "upper_mark_eV": -0.6}}, "states_at_the_fermi_level_per_eV_per_atom": 0.56, "mean_states_per_eV_per_atom_in_ranges_from_the_fermi_level": {"−1.5 to 0 eV": 1.23, "−0.3 to 0 eV": 0.72, "0 to 0.3 eV": 0.53, "0 to 1.5 eV": 0.82}, "shares_at_the_fermi_level_percent": {"Mo 4d": 56, "Zr 4d": 22, "Sc 3d": 6, "the rest": 16}, "states_at_the_fermi_level_per_eV_per_atom_of_its_element": {"Sc 3d": 0.43, "Zr 4d": 0.49, "Mo 4d": 0.47}}, "ground_state": {"method": "r²SCAN", "program": "our DFT code", "energy_above_hull_meV_per_atom": 0, "magnetic_order": "none"}, "notes_on_the_results": {"notes": ["Within 1.5 eV of the Fermi level the density of states, per eV and atom and averaged over about 0.1 eV, is highest (1.61) at −0.85 eV. It stays above half of that from −2.53 to −0.23 eV, which reaches beyond those 1.5 eV. Within 1.5 eV of the Fermi level it is lowest (0.48) at +0.45 eV."]}, "run_times": {"this_property": ["Our DFT code, r²SCAN single point with density of states (12 atoms, 8×8×8 k-mesh, 14×14×14 k-mesh for the density of states): 68 s on 16 vCPUs (AMD EPYC)."]}}